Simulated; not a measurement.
{"formula": "Ca2AgIn5", "space_group": "Cmcm", "property": "orbital make-up of the electronic states", "method": {"name": "r²SCAN, with Löwdin's projections of the states", "program": "our DFT code", "known_error": "In our tests on 61 crystals, our DFT code and VASP agreed within 0.05 eV on a centre and 1 point on a share nine times in ten, but another choice of orbitals often changes a share by 10 to 60% of itself, and typically moves a centre by 0.1 eV, or by 0.3 for an early metal's d and 0.7 for a metal's p."}, "notes": ["Our DFT code projects the states on free atoms' orbitals, made orthogonal by Löwdin's method, and our own script averages over energy, so counts and shares are approximate.", "A shell's centre is the mean energy of the middle 80% of its filled states, over all its element's atoms, and its marks are the means around their 10% and 90% points. Its count includes its share of the bonds, so a formally empty shell has one too.", "Energies are from the Fermi level, and states are counted down to −12 eV, or −17 for In 5s and In 5p. A shell may have gaps between its marks, so its centre is a mean and needn't be a level. Weight in a distant band can pull a mark far out, and the centre too.", "Densities of states are of both spins, and are converged to about 5%, except beside narrow peaks and in dips. Those at the Fermi level are averaged over about 0.1 eV, so beside a steep edge they take in its tail.", "The rest of the states lies in shells that aren't named, such as most elements' outer s, or in no orbital, as between the atoms. Most metals' empty p shells aren't projected on, so their neighbours' counts and shares take in part of that weight.", "The empty d shell of Ca is projected on for the shares, and not for the counts.", "The d shell of Ca is wide enough to take in part of the neighbours' states, so its weight at the Fermi level can be too high.", "These states are calculated without spin–orbit coupling, which would split In 5p."], "structure": {"cell": {"a": 4.579, "b": 18.208, "c": 10.193}, "sites": [["Ca", "4a", 0, 0, 0], ["Ca", "4c", 0, 0.1886, 0.25], ["Ag", "4c", 0, 0.547, 0.25], ["In", "4c", 0, 0.3995, 0.25], ["In", "8f", 0, 0.1987, 0.6031], ["In", "8f", 0, 0.3625, 0.5375]], "relaxed_in": "r²SCAN", "starting_structure": "a guess, made by putting other elements into a known structure and scaling its cell"}, "values": {"filled_shells": {"Ag 4d": {"electrons_per_atom": 9.8, "centre_eV": -5.1, "lower_mark_eV": -5.6, "upper_mark_eV": -4.5}, "In 5s": {"electrons_per_atom": 1.2, "centre_eV": -5.62, "lower_mark_eV": -8.7, "upper_mark_eV": -1.7}, "In 5p": {"electrons_per_atom": 2.4, "centre_eV": -2.93, "lower_mark_eV": -7.0, "upper_mark_eV": -0.6}}, "states_at_the_fermi_level_per_eV_per_atom": 0.36, "mean_states_per_eV_per_atom_in_ranges_from_the_fermi_level": {"−1.5 to 0 eV": 0.4, "−0.3 to 0 eV": 0.37, "0 to 0.3 eV": 0.32, "0 to 1.5 eV": 0.43}, "shares_at_the_fermi_level_percent": {"In 5p": 49, "Ca 3d": 25, "In 5s": 9, "Ag 4d": 1, "the rest": 15}, "states_at_the_fermi_level_per_eV_per_atom_of_its_element": {"Ca 3d": 0.36, "Ag 4d": 0.028, "In 5s": 0.053, "In 5p": 0.28}}, "ground_state": {"method": "r²SCAN", "program": "our DFT code", "energy_above_hull_meV_per_atom": 94, "magnetic_order": "none"}, "notes_on_the_results": {"notes": ["Within 1.5 eV of the Fermi level the density of states, per eV and atom and averaged over about 0.1 eV, is highest (0.64) at the upper end of that range. Within 1.5 eV of the Fermi level it is lowest (0.29) at +0.25 eV."]}, "run_times": {"this_property": ["Our DFT code, r²SCAN single point with density of states, 2 runs (16 atoms, 256 k-points, 1,575-point k-mesh for the density of states): 1.7 to 2.6 min each on 16 vCPUs.", "Of these, the runs added for the analysis of the shells (methods run: r²SCAN) used 27 vCPU-minutes.", "Of these, the runs added for the analysis of the Fermi level (methods run: r²SCAN) used 41 vCPU-minutes.", "A calculation may also rest on runs that weren't added for it."]}}